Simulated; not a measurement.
{"formula": "AgW2O2F9", "space_group": "P2/c", "property": "band gap", "method": {"name": "HSE06, without phonons or spin–orbit coupling, but for the values that name the coupling", "program": "dft"}, "notes": ["The change that spin–orbit coupling makes to the gap is from HSE06 made self-consistent with it.", "Coordinates of k are in the reciprocal axes of the conventional cell."], "structure": {"cell": {"a": 5.22, "b": 4.872, "c": 14.973, "beta": 104.08}, "sites": [["Ag", "2e", 0, 0.1601, 0.25], ["W", "4g", 0.3609, 0.2738, 0.6124], ["O", "4g", 0.2519, 0.3981, 0.5053], ["F", "2f", 0.5, 0.8959, 0.25], ["F", "4g", 0.1012, 0.4122, 0.6682], ["F", "4g", 0.1712, 0.0558, 0.1006], ["F", "4g", 0.3427, 0.0812, 0.9012], ["F", "4g", 0.4228, 0.4362, 0.3334]], "relaxed_in": "r²SCAN+rVV10", "starting_structure": "a guess, made by putting other elements into another crystal's structure, and relaxing or resizing it with learned potentials"}, "values": {"band_gap_eV": 4.8, "gap_type": "direct", "valence_top_at": "zone-boundary point k = (0.5, 0.5, 0)", "conduction_bottom_at": "zone-boundary point k = (0.5, 0.5, 0)", "least_direct_gap_eV": 4.8, "band_gap_with_spin_orbit_eV": 4.58, "gap_type_with_spin_orbit": "indirect", "least_direct_gap_with_spin_orbit_eV": 4.62}, "ground_state": {"method": "r²SCAN+rVV10", "program": "dft", "energy_above_hull_meV_per_atom": 0, "band_gap_eV": 3.25, "band_gap_with_spin_orbit_eV": 3.04, "magnetic_order": "none"}, "notes_on_the_results": {"on_the_method": {"known_error": "In our tests on 35 oxides of early transition metals to which it gave over 4 eV, HSE06's gap was always wider than the measured one, mostly an edge of absorption, by 1.0 eV on average."}}, "run_times": {"this_property": ["HSE06 single point with band energies, 2 runs (28 atoms): 18 s (12 k-points, bands at 2 k-points) and 28 s (18 k-points, bands at 8 k-points) on 16 vCPUs (AMD EPYC).", "HSE06+SOC single point with band energies (28 atoms, 12 k-points, bands at 2 k-points): 68 s on 32 vCPUs (AMD EPYC).", "Together these used 49 vCPU-minutes."]}}